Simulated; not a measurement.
{"material": "R3m InSe(0001) on Pnma Sr₂Ge(100)", "family": "junctions of semiconductors and insulators", "design": {"substrate": "Sr2Ge", "film": "InSe R3m", "fit": 1}, "method": "One abrupt interface between two stoichiometric slabs in vacuum, at 0 K, with the film strained to the substrate. Indices are on the axes of each space group's standard setting. Each crystal was relaxed beforehand in r²SCAN+rVV10 in VASP. The learned potential PET-MAD ranked its faces and endings, and with D3 chose the arrangement, and but for magnetic metals and some other magnets set the film's thinning and inner displacements and each slab's far face, which DFT holds as they are. r²SCAN+rVV10 in our DFT code (PAW, 480 eV, dipole correction) relaxed up to 6 Å on each side of the interface, and the same atoms of each slab alone, for up to three pairs of endings. The values are those of the pair with the highest work of separation less the cost of its two cuts, which is the potential's less what the bare slabs gain in DFT. Band edges are those of the unstrained bulk crystals in HSE06, plus any spin–orbit shift from r²SCAN in VASP, lined up by the atoms' potentials in each slab's middle, and followed to the interface along any field there.", "check_against_measurements": {"summary": "The valence offsets were compared with published measurements on 103 pairs, whatever face was measured, and the conduction offsets on 40, many of them derived from measured gaps. They were 0.91 and 0.93 eV off (root mean square). Half of the valence offsets were within 0.38 eV, but 19 missed by over 1 eV, and the worst by 3.9 eV. Sorted afterwards, those with a face that is said to be made neutral by a partly filled plane, or with a warning of a field, did no better than predicting no change, and those with a gap of over 6 eV were about 1.2 eV off. The work and the dipole are unchecked. About a fifth of the library was added after this comparison: most of its magnets, ordered alloys and semimetals, every crystal of over 24 atoms, and those with Pr, Nd or a noble gas.", "properties": {"valence offset": {"bar": "missed, with a mean error in a change of 0.92 eV, against a bar of 0.35 and 1.76 for predicting no change", "least_change_taken_as_resolved": "0.95 eV"}, "conduction offset": {"bar": "missed, with a mean error in a change of 0.70 eV, against a bar of 0.35 and 1.42 for predicting no change", "least_change_taken_as_resolved": "0.95 eV"}}}, "known_limit": "Our DFT code often warns that a k-mesh, which is shifted off Γ, lacks the crystal's symmetry. For 107 bulk crystals with that warning, the HSE06 gaps were within 0.1 eV of VASP's. Its effect on the slabs is untested.", "warnings": ["Nothing tests how far the two crystals would react in time, or whether this interface could be grown. Other faces, endings or oxygen contents can give very different values."], "caution": "Some of these results are doubtful; see the notes after them.", "substrate": {"formula": "Sr2Ge", "space_group": "Pnma", "lattice_lengths_A": [8.11, 5.14, 9.569], "face": "(100)", "cells_in_the_ending": 1, "outer_planes_before_relaxing": "Sr, Sr at 1.1 Å, Ge₂ at 1.9 Å, Sr at 2.7 Å", "on_the_relaxed_bare_face": "each element's outermost atom lies at a depth of 0.0 Å for Sr and 1.2 Å for Ge", "hse06_gap_eV": 0.78, "r2scan_rvv10_gap_without_spin_orbit_coupling_eV": 0.64, "spin_orbit_coupling_included": true, "bare_ionisation_energy_eV": 2.42, "bare_electron_affinity_eV": 1.63}, "film": {"formula": "InSe", "space_group": "R3m", "lattice_lengths_A": [4.022, 4.022, 25.297], "face": "(0001)", "cells_in_the_ending": 1, "outer_planes_before_relaxing": "Se, In at 1.3 Å", "on_the_relaxed_bare_face": "each element's outermost atom lies at a depth of 0.0 Å for Se and 1.3 Å for In", "note": "The lattice lengths are the unstrained crystal's, and the bare levels the strained film's.", "hse06_gap_eV": 1.12, "r2scan_rvv10_gap_without_spin_orbit_coupling_eV": 0.8, "spin_orbit_coupling_included": true, "bare_ionisation_energy_eV": 5.67, "bare_electron_affinity_eV": 4.54}, "fit": "7 cells of InSe(0001) on 2 of Sr₂Ge(100), with [5-4-10] along [010], in 98.4 Å² and 156 atoms; the film is strained by +3.8% and −3.4% in the plane and −0.1% along its normal", "values": {"valence_offset_eV": -1.36, "conduction_offset_eV": -1.01, "work_of_separation_J_per_m2": 0.58, "shortest_distance_across_A": 3.09, "interface_dipole_eV": 1.9, "alignment": "a broken gap (type III), with the lower conduction edge in InSe and the higher valence edge in Sr₂Ge"}, "standard_errors": {"valence_offset_eV": 0.2, "conduction_offset_eV": 0.2, "interface_dipole_eV": 0.2}, "definitions": {"valence_offset_eV": "The film's valence edge less the substrate's.", "conduction_offset_eV": "The film's conduction edge less the substrate's.", "work_of_separation_J_per_m2": "The energy to part the interface into two relaxed slabs, with the film still strained.", "shortest_distance_across_A": "The shortest distance between an atom of the substrate and one of the film.", "interface_dipole_eV": "How far joining raises the film's levels against the substrate's, from where a common vacuum level puts them.", "standard_errors": "Rough allowances for tied endings, a field in a slab, charge in r²SCAN's bands or a semimetal's gap on the k-mesh. They aren't statistical, and leave out the method's own error."}, "search": ["the learned potential PET-MAD, with D3's dispersion, relaxed 32 placings, and has a work of separation of 0.83 J/m² for this one", "Sr₂Ge ends, before relaxing and in one cell of its face, in Sr, Sr at 1.1 Å, Ge₂ at 1.9 Å, Sr at 2.7 Å", "InSe ends, before relaxing and in one cell of its face, in Se, In at 1.3 Å"], "other_endings": [], "bonding": "shortest distance across 3.09 Å (Se–Sr, the film's atom first); contacts within 1.17 times their covalent radii and 0.7 Å of both atoms' shortest: Se–Sr 9.1 per nm² at 3.09–3.46 Å", "structure": {"cell_A": [[-10.28, 0.0, 0.0], [-5.14, -9.569, 0.0], [0.0, 0.0, 61.44]], "symbols": "Sr Sr Ge Ge Sr Sr Sr Sr Ge Ge Sr Sr Sr Sr Ge Ge Sr Sr Sr Sr Ge Ge Sr Sr Sr Sr Ge Ge Sr Sr Sr Sr Ge Ge Sr Sr Sr Sr Ge Ge Sr Sr Sr Sr Ge Ge Sr Sr Sr Sr Ge Ge Sr Sr Sr Sr Ge Ge Sr Sr Sr Sr Ge Ge Sr Sr Sr Sr Ge Ge Sr Sr Se In In Se Se In In Se Se In In Se Se In In Se Se In In Se Se In In Se Se In In Se Se In In Se Se In In Se Se In In Se Se In In Se Se In In Se Se In In Se Se In In Se Se In In Se Se In In Se Se In In Se Se In In Se Se In In Se Se In In Se Se In In Se", "substrate_atoms": 72, "positions_from_the_learned_potential_A": [[-8.99, -1.84, 6.65], [-9.0, -5.79, 7.13], [-6.42, -3.71, 7.88], [-8.99, -8.59, 8.35], [-6.42, -0.57, 9.0], [-6.42, -6.45, 9.98], [-8.99, -3.1, 10.34], [-9.0, -8.82, 11.51], [-6.43, -0.97, 12.21], [-9.0, -5.76, 12.27], [-6.43, -4.03, 13.03], [-6.43, -7.89, 14.11], [-9.0, -1.68, 14.42], [-9.0, -5.54, 15.5], [-6.43, -3.81, 16.26], [-9.0, -8.6, 16.32], [-6.43, -0.75, 17.09], [-6.43, -6.46, 18.17], [-9.0, -3.11, 18.47], [-9.0, -8.82, 19.55], [-6.43, -0.97, 20.32], [-9.0, -5.76, 20.38], [-6.43, -4.03, 21.14], [-6.43, -7.89, 22.22], [-9.0, -1.68, 22.53], [-9.0, -5.54, 23.61], [-6.43, -3.81, 24.37], [-9.0, -8.6, 24.43], [-6.44, -0.73, 25.15], [-6.41, -6.36, 26.45], [-8.97, -3.13, 26.82], [-8.98, -8.98, 27.61], [-6.4, -1.05, 28.24], [-8.99, -5.86, 28.59], [-6.36, -3.75, 29.88], [-6.54, -7.78, 30.21], [-3.85, -1.84, 6.65], [-3.86, -5.79, 7.13], [-11.56, -3.71, 7.88], [-14.13, -8.59, 8.35], [-1.28, -0.57, 9.0], [-11.56, -6.45, 9.98], [-3.85, -3.1, 10.34], [-14.14, -8.82, 11.51], [-1.29, -0.97, 12.21], [-3.86, -5.76, 12.27], [-11.57, -4.03, 13.03], [-11.57, -7.89, 14.11], [-3.86, -1.68, 14.42], [-3.86, -5.54, 15.5], [-11.57, -3.81, 16.26], [-14.14, -8.6, 16.32], [-1.29, -0.75, 17.09], [-11.57, -6.46, 18.17], [-3.86, -3.11, 18.47], [-14.14, -8.82, 19.55], [-1.29, -0.97, 20.32], [-3.86, -5.76, 20.38], [-11.57, -4.03, 21.14], [-11.57, -7.89, 22.22], [-3.86, -1.68, 22.53], [-3.86, -5.54, 23.61], [-11.57, -3.81, 24.37], [-14.14, -8.6, 24.43], [-1.27, -0.75, 25.16], [-11.57, -6.34, 26.44], [-3.89, -3.12, 26.76], [-14.13, -8.96, 27.71], [-1.3, -1.02, 28.26], [-3.85, -5.82, 28.59], [-11.65, -3.73, 29.81], [-11.39, -7.79, 30.12], [-5.38, -3.35, 54.79], [-7.63, -3.83, 53.52], [-7.64, -3.84, 50.73], [-11.26, -8.82, 49.47], [-7.61, -3.81, 46.36], [-6.92, -1.56, 45.1], [-6.9, -1.56, 42.31], [-7.58, -3.81, 41.05], [-6.87, -1.53, 37.94], [-9.13, -2.02, 36.68], [-8.51, -6.17, 33.82], [-6.9, -1.6, 32.45], [-4.64, -7.45, 54.79], [-6.9, -7.93, 53.52], [-6.9, -7.94, 50.73], [-5.38, -3.35, 49.47], [-6.87, -7.91, 46.36], [-6.19, -5.67, 45.1], [-6.17, -5.66, 42.31], [-6.85, -7.91, 41.05], [-6.14, -5.64, 37.94], [-8.4, -6.12, 36.67], [-2.58, -0.72, 33.8], [-6.19, -5.68, 32.57], [-11.99, -4.72, 54.79], [-3.96, -5.2, 53.52], [-3.97, -5.21, 50.73], [-2.44, -0.62, 49.47], [-3.93, -5.18, 46.36], [-3.25, -2.93, 45.1], [-3.23, -2.93, 42.31], [-3.91, -5.17, 41.05], [-3.2, -2.9, 37.94], [-5.45, -3.39, 36.71], [-4.8, -7.59, 33.94], [-3.26, -2.97, 32.43], [-11.25, -8.82, 54.79], [-13.51, -9.3, 53.52], [-13.51, -9.31, 50.73], [-11.99, -4.72, 49.47], [-13.48, -9.28, 46.36], [-12.8, -7.03, 45.1], [-12.78, -7.03, 42.31], [-13.46, -9.27, 41.05], [-12.75, -7.0, 37.94], [-4.73, -7.49, 36.73], [-9.14, -2.05, 33.84], [-12.77, -7.04, 32.73], [-8.32, -6.08, 54.79], [-10.57, -6.57, 53.52], [-10.58, -6.57, 50.73], [-9.05, -1.98, 49.47], [-10.54, -6.55, 46.36], [-9.86, -4.3, 45.1], [-9.84, -4.3, 42.31], [-10.52, -6.54, 41.05], [-9.81, -4.27, 37.94], [-12.07, -4.75, 36.71], [-11.3, -8.98, 33.91], [-9.88, -4.27, 32.48], [-2.44, -0.62, 54.79], [-4.69, -1.1, 53.52], [-4.7, -1.11, 50.73], [-8.32, -6.08, 49.47], [-4.67, -1.08, 46.36], [-9.13, -8.4, 45.1], [-9.11, -8.4, 42.31], [-4.65, -1.07, 41.05], [-9.07, -8.37, 37.94], [-11.32, -8.87, 36.72], [-5.48, -3.37, 33.89], [-9.11, -8.41, 32.38], [-9.05, -1.98, 54.79], [-11.3, -2.47, 53.52], [-11.31, -2.47, 50.73], [-4.65, -7.45, 49.47], [-11.28, -2.45, 46.36], [-0.31, -0.2, 45.1], [-0.3, -0.19, 42.31], [-11.26, -2.44, 41.05], [-0.26, -0.17, 37.94], [-2.52, -0.65, 36.67], [-12.11, -4.7, 33.91], [-0.3, -0.19, 32.49]], "relaxed_positions_A": [[-8.99, -1.84, 6.65], [-9.0, -5.79, 7.13], [-6.42, -3.71, 7.88], [-8.99, -8.59, 8.35], [-6.42, -0.57, 9.0], [-6.42, -6.45, 9.98], [-8.99, -3.1, 10.34], [-9.0, -8.82, 11.51], [-6.43, -0.97, 12.21], [-9.0, -5.76, 12.27], [-6.43, -4.03, 13.03], [-6.43, -7.89, 14.11], [-9.0, -1.68, 14.42], [-9.0, -5.54, 15.5], [-6.43, -3.81, 16.26], [-9.0, -8.6, 16.32], [-6.43, -0.75, 17.09], [-6.43, -6.46, 18.17], [-9.0, -3.11, 18.47], [-9.0, -8.82, 19.55], [-6.43, -0.97, 20.32], [-9.0, -5.76, 20.38], [-6.43, -4.03, 21.14], [-6.43, -7.89, 22.22], [-9.0, -1.68, 22.53], [-9.0, -5.54, 23.61], [-6.43, -3.81, 24.37], [-9.0, -8.6, 24.43], [-6.44, -0.77, 25.14], [-6.41, -6.37, 26.41], [-8.99, -3.13, 26.83], [-8.98, -8.98, 27.59], [-6.41, -1.04, 28.26], [-9.0, -5.9, 28.64], [-6.33, -3.76, 29.85], [-6.55, -7.77, 30.17], [-3.85, -1.84, 6.65], [-3.86, -5.79, 7.13], [-11.56, -3.71, 7.88], [-14.13, -8.59, 8.35], [-1.28, -0.57, 9.0], [-11.56, -6.45, 9.98], [-3.85, -3.1, 10.34], [-14.14, -8.82, 11.51], [-1.29, -0.97, 12.21], [-3.86, -5.76, 12.27], [-11.57, -4.03, 13.03], [-11.57, -7.89, 14.11], [-3.86, -1.68, 14.42], [-3.86, -5.54, 15.5], [-11.57, -3.81, 16.26], [-14.14, -8.6, 16.32], [-1.29, -0.75, 17.09], [-11.57, -6.46, 18.17], [-3.86, -3.11, 18.47], [-14.14, -8.82, 19.55], [-1.29, -0.97, 20.32], [-3.86, -5.76, 20.38], [-11.57, -4.03, 21.14], [-11.57, -7.89, 22.22], [-3.86, -1.68, 22.53], [-3.86, -5.54, 23.61], [-11.57, -3.81, 24.37], [-14.14, -8.6, 24.43], [-1.27, -0.77, 25.15], [-11.58, -6.37, 26.39], [-3.88, -3.13, 26.76], [-14.14, -8.95, 27.69], [-1.29, -1.03, 28.27], [-3.86, -5.85, 28.64], [-11.69, -3.78, 29.79], [-11.4, -7.81, 30.08], [-5.33, -3.35, 54.74], [-7.58, -3.83, 53.48], [-7.59, -3.84, 50.69], [-11.2, -8.82, 49.43], [-7.55, -3.81, 46.31], [-6.87, -1.56, 45.05], [-6.85, -1.56, 42.26], [-7.53, -3.8, 41.0], [-6.82, -1.53, 37.89], [-9.08, -2.01, 36.62], [-8.55, -6.15, 33.81], [-6.92, -1.56, 32.42], [-4.59, -7.45, 54.74], [-6.85, -7.93, 53.48], [-6.85, -7.94, 50.69], [-5.33, -3.35, 49.43], [-6.82, -7.91, 46.31], [-6.14, -5.66, 45.05], [-6.12, -5.66, 42.26], [-6.8, -7.9, 41.0], [-6.08, -5.63, 37.89], [-8.36, -6.12, 36.63], [-2.65, -0.72, 33.78], [-6.21, -5.65, 32.6], [-11.93, -4.71, 54.74], [-3.91, -5.2, 53.48], [-3.92, -5.2, 50.69], [-2.39, -0.61, 49.43], [-3.88, -5.18, 46.31], [-3.2, -2.93, 45.05], [-3.18, -2.93, 42.26], [-3.86, -5.17, 41.0], [-3.15, -2.9, 37.89], [-5.4, -3.39, 36.66], [-4.84, -7.58, 33.91], [-3.28, -2.98, 32.44], [-11.2, -8.81, 54.74], [-13.45, -9.3, 53.48], [-13.46, -9.31, 50.69], [-11.94, -4.71, 49.43], [-13.43, -9.28, 46.31], [-12.75, -7.03, 45.05], [-12.73, -7.03, 42.26], [-13.41, -9.27, 41.0], [-12.69, -7.0, 37.89], [-4.68, -7.49, 36.68], [-9.17, -2.04, 33.81], [-12.8, -7.02, 32.71], [-8.26, -6.08, 54.74], [-10.52, -6.57, 53.48], [-10.52, -6.57, 50.69], [-9.0, -1.98, 49.43], [-10.49, -6.54, 46.31], [-9.81, -4.3, 45.05], [-9.79, -4.29, 42.26], [-10.47, -6.54, 41.0], [-9.76, -4.27, 37.89], [-12.02, -4.75, 36.66], [-11.35, -8.96, 33.87], [-9.89, -4.25, 32.47], [-2.39, -0.61, 54.74], [-4.64, -1.1, 53.48], [-4.65, -1.1, 50.69], [-8.27, -6.08, 49.43], [-4.62, -1.08, 46.31], [-9.07, -8.4, 45.05], [-9.06, -8.39, 42.26], [-4.59, -1.07, 41.0], [-9.02, -8.37, 37.89], [-11.27, -8.87, 36.66], [-5.54, -3.34, 33.87], [-9.12, -8.37, 32.4], [-9.0, -1.98, 54.74], [-11.25, -2.46, 53.48], [-11.26, -2.47, 50.69], [-4.59, -7.45, 49.43], [-11.23, -2.44, 46.31], [-0.26, -0.19, 45.05], [-0.24, -0.19, 42.26], [-11.2, -2.44, 41.0], [-0.21, -0.16, 37.89], [-2.47, -0.65, 36.61], [-12.12, -4.7, 33.88], [-0.33, -0.18, 32.51]], "largest_force_eV_per_A": 0.027}, "notes_on_the_results": {"warnings": ["The slab of Sr₂Ge carries a field, by which its levels are put 0.14 eV higher at the interface than in its middle. The values are less sure for that.", "In r²SCAN's narrower gaps the two crystals' bands overlap, so charge that passes between them may make the offsets too small."]}, "run_times": ["structure search with the learned potential PET-MAD and D3 (156 atoms): 190 s on 16 vCPUs (AMD EPYC).", "r²SCAN+rVV10 potentials and edges of a bulk crystal in our DFT code, 2 runs (4 to 12 atoms): 7 to 8 s each on 16 vCPUs (AMD EPYC, Intel Xeon).", "HSE06 band edges of a bulk crystal in our DFT code, 2 runs (4 to 12 atoms): 13 to 15 s each on 16 vCPUs (AMD EPYC, Intel Xeon).", "r²SCAN+rVV10 relaxation of a slab in our DFT code, 3 runs (72 to 156 atoms): 38 to 597 s each on 16 vCPUs (AMD EPYC).", "r²SCAN+rVV10 single point of a slab in our DFT code, 3 runs (72 to 156 atoms): 42 to 405 s each on 16 vCPUs (AMD EPYC)."]}